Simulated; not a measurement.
{"film": "amorphous In–Ga–Zn oxide (In:Ga:Zn = 2:1:3)", "defect": "one H in an oxygen vacancy", "series": "Single H atoms in oxygen vacancies in amorphous In–Ga–Zn oxide (In:Ga:Zn = 2:1:3), from site to site", "method": "Plane-wave PAW DFT in our DFT code, at the one k-point (¼, ¼, ¼) and at the film's own fixed lattice. r²SCAN found the structures, with the middle of a smooth cutoff at 330 eV in the searches and then at 540 eV. HSE06, DD-PBE0 and HISS are single points at those structures, at 510 eV. DD-PBE0 has 1/ε∞ = 0.26 of exact exchange, by the film's calculated ε∞, and HISS is a double range-separated hybrid. An even number of electrons was relaxed without spin, and then tested for a lower magnetic state in r²SCAN, but in the hybrids only at saddles with a narrow gap. \"HSE06, relaxed\" is no single point, but has each structure converged again in HSE06. At each charge DFT relaxed starting structures about the site, and for a full shell that stayed there a learned potential proposed more. The lowest form at the site was taken, which needn't be the lowest in the cell. Where hops were searched, it then settled, step by step, into any lower minimum that it reaches with its electrons kept, either over less than 0.2 eV or, if that minimum is no hop away, by a way no higher than its lowest hop. Values are for the settled form unless they say otherwise. Only forms with the H on metal were searched, and a hydroxyl beside trapped electrons may lie lower. Further electrons count as the defect's if a metal within 4.2 Å of the H has a good share of them, so their trap may be a new bond beside it. Some starts at −1 moved metals or an O by 1 to 3 Å to make room for one, and how fast such a form arises is unknown. The learned potential followed up only the first round of those starts, and only where that gave a new or lower form. A hop moves an O or H by over 1.5 Å to another site, or changes what an H is bonded to. It keeps any trapped electrons at every minimum and saddle on its way, and in r²SCAN has a barrier back of at least 0.15 eV. Its barrier is r²SCAN's highest saddle over the start, with no zero-point energy or correction for images. Where it has several, those within 0.1 eV of that one were tested too, and some lower ones, as where its prefactor is large. Its rate adds the waiting time over any of them that lengthens the wait by a quarter or more in some method. An untested one may still be the slowest. A rate is along that one way, and counts no time in any minimum but the start. A hop's end may fall further. A single hop may be undone, so these aren't the activation energies of diffusion. Climbing-image nudged elastic bands (NEBs) ran towards the likeliest neighbouring minima. A saddle was sought at each hump, and any that converged was relaxed down both sides, until saddles, or NEBs with no hump, joined the two ends, or a few rounds had run. The lowest hops found are given, with each sort of end in turn. Rates are from harmonic transition-state theory with quantum modes and no thermal expansion, times Skodje and Truhlar's tunnelling factor for a parabolic barrier. A prefactor is one saddle's rate divided by exp(−barrier/kT), so it includes the zero-point energy, which the barrier leaves out. Every method's rate has r²SCAN's prefactor, in which any other mode within 15 cm⁻¹ of zero counts as 15. The modes are the whole cell's, at the lower cutoff. Structures and charges are r²SCAN's. In, Ga and Zn count as bonded to O within 2.65, 2.35 and 2.5 Å, and to H within 2.45, 2.2 and 2.25. A bond to O is broken or made if it passes that by 0.15 Å on both sides. Coordinates are in Å from the O, the vacant site, the H or the middle of two H.", "film's_making": "The film is modelled by 7 cubic, periodic and stoichiometric cells of 162 atoms, with no surface and no hydrogen of their own. A learned potential cooled each from a melt, at 10 K/ps from 1,900 to 700 K, at no pressure. 3 more of this film's cells were dropped for beginning to crystallise. r²SCAN relaxed the cells to zero pressure, though a cube keeps a shear stress of about 1 GPa, and aged them: it put a vacancy (neutral, and +2) or a proton at each O, or a hydride beside each metal atom, relaxed, undid that and relaxed again, and kept any form that was over 0.04 eV lower with no O–O or metal–metal bond. A wider search can still find lower ones. A sputtered or ALD film isn't made so, and its structure may differ.", "known_errors": "At 34 sites r²SCAN's search was repeated with twice the effort and another seed. Of their 50 lowest barriers, 37 stayed within 0.05 eV. The rest moved by a median of 24%, and three several-fold, mostly as the defect began in another form. At the full cutoff and with opposite finite differences, 12 hops' r²SCAN prefactors moved by 0.08 of a decade (root mean square; 20%), but the harmonic approximation itself wasn't tested. Converged again in cells eight times as large, in r²SCAN at the lower cutoff, 61 barriers moved by 0.10 eV (root mean square; 12% of their mean), and most where the defect rearranges the film widely. Nine more had saddles whose filled level lay over r²SCAN's conduction edge or within 0.3 eV of it, and at least four of those ionised. Even with their electrons kept at the defect, the nine fell by 25% on average (17% in HSE06 at those structures), and two by over 75%. At the same structures, 31 r²SCAN barriers differed in VASP by 0.05 eV (root mean square; 6%). Against the RPA at the same structures, 36 barriers of defects with H were on average 12% lower in r²SCAN, and 7 to 8% in HSE06 and DD-PBE0, while HISS's scattered by 12%. For 24 of bare vacancies, the root mean square difference was 5% in HSE06 and DD-PBE0, 10% in r²SCAN and 14% in HISS.", "lab_check": "We found no measured barrier or rate that is known to be this defect's, so these values are unchecked. Models of films' anneals and transistors' drift that were built on like calculations have missed their tests against measurements.", "cell": {"atoms": "In24 Ga12 Zn36 O90", "side_Å": 12.63, "film's_density_g/cm³": 6.06}, "site": "cell 2, site 126 (In2Zn2), an O that was chosen at random, apart from its cell's others", "charges": [{"charge": "+1", "start": {"vacant_O_site_in_the_perfect_film": {"its_metals_(and_how_many_O_each_has)": "Zn at 1.96 Å (4 O), In at 2.01 Å (5 O), Zn at 2.05 Å (4 O), In at 2.18 Å (6 O)", "Bader_charge_e": -1.29, "electron's_potential_energy_over_the_mean_at_O_eV": 0.1}, "hydrogen_is": "H on metal", "hydrogen": [{"nearest_O_Å": 2.541, "its_metals": "Zn at 1.74 Å (3 O), In at 1.79 Å (4 O)", "Bader_charge_e": -0.42}]}, "search": "36 relaxations at neighbouring places, 26 NEBs and 30 saddles", "hops": [{"hop": "from H on metal to a hydroxyl", "saddles_on_the_way": 1, "H_moves_Å": [2.22], "film's_change": {"furthest_move": "Zn by 0.49 Å", "bonds_broken": "1 In–O", "bonds_made": "1 Zn–O"}, "saddle": {"its_unstable_mode_moves_most": "H", "hydrogen": [{"nearest_O_Å": 1.603, "its_metals": "In at 1.83 Å (4 O)", "Bader_charge_e": -0.04}], "atoms_within_3.5_Å_of_the_moving_H_xyz": "H 0.00 0.00 0.00; O -0.13 -0.06 -1.60; In 1.37 -0.81 0.91; O 0.76 2.40 -0.37; In -1.66 -1.42 -1.34; O 2.69 -0.62 -0.68; In -0.75 2.62 1.05; Zn -0.79 -0.37 2.79; O -1.82 2.19 -0.71; Zn 1.71 -0.06 -2.42; O 0.90 -2.89 0.38; In -0.60 1.93 -2.40; O -2.26 -2.33 0.43; O -1.74 1.28 2.50; O 2.84 0.92 1.64", "imaginary_wavenumber_cm⁻¹": 1062}, "end": {"hydrogen_is": "a hydroxyl", "hydrogen": [{"nearest_O_Å": 0.981, "next_O_Å": 1.99, "between_those_O_Å": 2.83, "nearest_O's_metals": "Zn at 2.10 Å (5 O), In at 2.15 Å (5 O), In at 2.31 Å (5 O)", "Bader_charge_e": 0.59}], "trapped_electrons": {"of_the_highest_filled_level": "In with 4 O has 21% (and gains 0.77 e), Zn with 3 O has 15% (and gains 0.30 e)", "closest_of_those_metals": "In–Zn at 2.60 Å, against 3.38 in the perfect film"}}, "end_over_the_start_eV": {"r²SCAN": -0.42, "HSE06": -0.51, "DD-PBE0": -0.5, "HISS": -0.32, "HSE06, relaxed": -0.51}, "barrier_eV": {"r²SCAN": 1.05, "HSE06": 1.11, "DD-PBE0": 1.13, "HISS": 1.35, "HSE06, relaxed": 1.11}, "barrier's_range_across_methods": {"eV": 0.3, "percent_of_their_mean": 26}, "zero-point_change_eV": -0.08, "rates": {"100 °C": {"prefactor_THz": 220.0, "log10_of_the_rate_per_second": {"r²SCAN": 0.2, "HSE06": -0.6, "DD-PBE0": -0.9, "HISS": -3.9, "HSE06, relaxed": -0.6}, "range_in_decades": 4.1, "H's_rate_over_D's": 2.9}, "250 °C": {"prefactor_THz": 96.0, "log10_of_the_rate_per_second": {"r²SCAN": 3.9, "HSE06": 3.3, "DD-PBE0": 3.1, "HISS": 1.0, "HSE06, relaxed": 3.3}, "range_in_decades": 2.9, "H's_rate_over_D's": 2.0}, "400 °C": {"prefactor_THz": 68.0, "log10_of_the_rate_per_second": {"r²SCAN": 6.0, "HSE06": 5.6, "DD-PBE0": 5.4, "HISS": 3.7, "HSE06, relaxed": 5.5}, "range_in_decades": 2.3, "H's_rate_over_D's": 1.7}}}, {"hop": "from H on metal to a hydroxyl", "saddles_on_the_way": 1, "H_moves_Å": [2.59], "film's_change": {"furthest_move": "O by 0.47 Å", "bonds_broken": "1 In–O", "bonds_made": "1 Zn–O"}, "saddle": {"its_unstable_mode_moves_most": "H", "hydrogen": [{"nearest_O_Å": 1.54, "its_metals": "In at 1.82 Å (3 O), In at 2.39 Å (5 O)", "Bader_charge_e": -0.01}], "atoms_within_3.5_Å_of_the_moving_H_xyz": "H 0.00 0.00 0.00; O 0.19 1.34 -0.73; In 0.64 -1.70 0.12; In -1.51 1.81 0.37; O 2.39 0.17 1.01; Zn 1.08 0.56 2.36; O -0.75 -0.94 -2.47; Zn -1.42 -1.18 2.12; O 2.05 -1.46 -1.38; O -2.41 0.45 1.81; O -0.30 1.97 2.40; O -2.40 1.38 -1.48; Ga 1.34 2.74 -0.84; Ga 3.14 0.08 -0.88; O 0.15 -0.93 3.27; Zn 1.08 -0.93 -3.15", "imaginary_wavenumber_cm⁻¹": 1021}, "end": {"hydrogen_is": "a hydroxyl", "hydrogen": [{"nearest_O_Å": 0.983, "next_O_Å": 1.9, "between_those_O_Å": 2.88, "nearest_O's_metals": "Ga at 1.85 Å (4 O), In at 2.15 Å (5 O)", "Bader_charge_e": 0.62}], "trapped_electrons": {"of_the_highest_filled_level": "In with 3 O has 23% (and gains 0.75 e), Zn with 3 O has 16% (and gains 0.30 e)", "closest_of_those_metals": "In–Zn at 2.60 Å, against 3.38 in the perfect film"}}, "end_over_the_start_eV": {"r²SCAN": -0.34, "HSE06": -0.45, "DD-PBE0": -0.43, "HISS": -0.26, "HSE06, relaxed": -0.44}, "barrier_eV": {"r²SCAN": 1.1, "HSE06": 1.08, "DD-PBE0": 1.1, "HISS": 1.28, "HSE06, relaxed": 1.08}, "barrier's_range_across_methods": {"eV": 0.2, "percent_of_their_mean": 18}, "zero-point_change_eV": -0.08, "rates": {"100 °C": {"prefactor_THz": 330.0, "log10_of_the_rate_per_second": {"r²SCAN": -0.4, "HSE06": -0.1, "DD-PBE0": -0.3, "HISS": -2.7, "HSE06, relaxed": 0.0}, "range_in_decades": 2.7, "H's_rate_over_D's": 2.9}, "250 °C": {"prefactor_THz": 150.0, "log10_of_the_rate_per_second": {"r²SCAN": 3.5, "HSE06": 3.8, "DD-PBE0": 3.6, "HISS": 1.9, "HSE06, relaxed": 3.8}, "range_in_decades": 1.9, "H's_rate_over_D's": 2.0}, "400 °C": {"prefactor_THz": 110.0, "log10_of_the_rate_per_second": {"r²SCAN": 5.7, "HSE06": 5.9, "DD-PBE0": 5.8, "HISS": 4.5, "HSE06, relaxed": 6.0}, "range_in_decades": 1.5, "H's_rate_over_D's": 1.7}}}, {"hop": "H moves among the metals", "saddles_on_the_way": 1, "H_moves_Å": [4.3], "film's_change": {"furthest_move": "Zn by 0.78 Å", "move_over_0.5_Å": "1 Zn and 1 O", "bonds_broken": "1 In–O and 1 Zn–O"}, "saddle": {"its_unstable_mode_moves_most": "H", "hydrogen": [{"nearest_O_Å": 2.288, "its_metals": "In at 1.87 Å (4 O), In at 2.35 Å (4 O)", "Bader_charge_e": -0.45}], "atoms_within_3.5_Å_of_the_moving_H_xyz": "H 0.00 0.00 0.00; In -1.70 0.74 -0.27; O 0.95 -1.11 1.76; In 1.28 0.90 1.76; O -0.26 2.22 -0.77; Zn 1.27 1.42 -1.43; In 0.16 -2.46 0.27; O -1.71 -2.01 -0.61; O 2.56 1.24 0.21; O -2.48 -0.31 1.38; O -2.07 0.22 -2.38; O 2.07 -2.38 -0.69; O 2.47 0.12 -2.22; Zn 1.61 -1.66 -2.43; Zn -0.60 -1.45 3.00", "imaginary_wavenumber_cm⁻¹": 266}, "end": {"hydrogen_is": "H on metal", "hydrogen": [{"nearest_O_Å": 2.486, "its_metals": "Zn at 1.74 Å (4 O), Zn at 2.02 Å (4 O), In at 2.34 Å (5 O)", "Bader_charge_e": -0.48}]}, "end_over_the_start_eV": {"r²SCAN": 1.95, "HSE06": 2.05, "DD-PBE0": 2.06, "HISS": 2.24, "HSE06, relaxed": 2.04}, "barrier_eV": {"r²SCAN": 2.37, "HSE06": 2.43, "DD-PBE0": 2.44, "HISS": 2.56, "HSE06, relaxed": 2.43}, "barrier's_range_across_methods": {"eV": 0.19, "percent_of_their_mean": 8}, "zero-point_change_eV": -0.02, "rates": {"100 °C": {"prefactor_THz": 21.0, "log10_of_the_rate_per_second": {"r²SCAN": -18.7, "HSE06": -19.5, "DD-PBE0": -19.7, "HISS": -21.3, "HSE06, relaxed": -19.4}, "range_in_decades": 2.6, "H's_rate_over_D's": 1.6}, "250 °C": {"prefactor_THz": 19.0, "log10_of_the_rate_per_second": {"r²SCAN": -9.6, "HSE06": -10.1, "DD-PBE0": -10.3, "HISS": -11.4, "HSE06, relaxed": -10.1}, "range_in_decades": 1.8, "H's_rate_over_D's": 1.4}, "400 °C": {"prefactor_THz": 18.0, "log10_of_the_rate_per_second": {"r²SCAN": -4.5, "HSE06": -4.9, "DD-PBE0": -5.0, "HISS": -5.9, "HSE06, relaxed": -4.9}, "range_in_decades": 1.4, "H's_rate_over_D's": 1.4}}}]}], "note_on_the_runs": "A run of rough relaxations has up to four, with the time of all and the steps of the longest.", "run_times": ["rough r²SCAN relaxations of a search, in our DFT code, 9 runs (162 atoms): 209 to 386 s each on 8 vCPUs (AMD EPYC).", "rough r²SCAN bands, with their saddles and descents, in our DFT code, 26 runs (162 atoms): 100 to 1,607 s each on 8 vCPUs (AMD EPYC, Intel Xeon).", "r²SCAN saddle search and single point, in our DFT code, 3 runs (162 atoms): 168 to 640 s each on 8 vCPUs (AMD EPYC, Intel Xeon).", "single points in HSE06, DD-PBE0, HISS, with the search for lower states, in our DFT code, 6 runs (162 atoms): 40 to 47 s each on one H100.", "HSE06 saddle search and single point, in our DFT code, 3 runs (162 atoms): 28 to 38 s each on one H100.", "r²SCAN relaxation and single point, in our DFT code, 3 runs (162 atoms): 149 to 519 s each on 8 vCPUs (AMD EPYC, Intel Xeon).", "HSE06 relaxation and single point, in our DFT code, 3 runs (162 atoms): 23 to 31 s each on one H100.", "the whole cell's rough r²SCAN force constants, by finite differences, in our DFT code, 4 runs (162 atoms): 171 to 196 s each on one H100."]}